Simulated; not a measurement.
{"formula": "Ba2CeCu2S5", "space_group": "C2/m", "property": "elastic stiffness", "method": {"name": "r²SCAN, from the stresses under strains of about 1% with the atoms relaxed, at 0 K", "program": "dft", "known_error": "In our tests of r²SCAN on semiconductors and insulators without moments, the bulk modulus was typically 6% from the measured one (167 crystals), and the shear modulus 4%, mostly too high (57)."}, "notes": ["The constants are the independent ones, in Voigt's notation, with x along a and y in the plane of a and b.", "The first three moduli are a polycrystal's, as Hill's means of Reuss's and Voigt's bounds, and they give the sound speeds and the Debye temperature. The hydrostatic bulk modulus is a single crystal's, in the limit of zero pressure. The minimum conductivity is Cahill's estimate of what vibrations alone would carry in the same solid fully disordered, at high temperature, and isn't the crystal's.", "An elastically stable crystal can still have unstable vibrations.", "The remaining notes are on the crystal's structure and ground state.", "r²SCAN leaves the 4f electron of trivalent Ce at the Fermi level, which can make an insulator a metal. A partly filled 4f shell has several states in r²SCAN, and a calculation can end in one that is up to 0.1 eV per atom above the lowest.", "r²SCAN puts Cu's and Ag's filled d levels too high, so such a compound's gap is typically 0.6 to 1.1 eV too narrow, and can close."], "caution": "The crystal's structure or ground state is in some doubt; see the notes after the results.", "values": {"bulk_modulus_GPa": 54.4, "shear_modulus_GPa": 30.7, "young_modulus_GPa": 77.5, "poisson_ratio": 0.26, "elastically_stable": true, "elastic_constants_GPa": {"C11": 80.1, "C12": 39.8, "C13": 41.2, "C22": 113, "C23": 24.1, "C33": 90.5, "C44": 29.4, "C55": 32.1, "C66": 38.6, "C15": -1.6, "C25": 0.2, "C35": -10.7, "C46": 4.1}, "density_g_per_cm3": 4.95, "hydrostatic_bulk_modulus_GPa": 53.9, "bulk_modulus_bounds_GPa": [53.9, 54.9], "shear_modulus_bounds_GPa": [29.4, 32.0], "universal_anisotropy_index": 0.45, "bulk_over_shear_modulus": 1.77, "young_moduli_along_x_y_z_GPa": [53.4, 93.5, 66.1], "linear_compressibilities_along_x_y_z_per_TPa": [6.36, 5.06, 7.12], "longitudinal_sound_speed_km_per_s": 4.39, "transverse_sound_speed_km_per_s": 2.49, "mean_sound_speed_km_per_s": 2.77, "debye_temperature_K": 287, "minimum_lattice_thermal_conductivity_W_per_m_K": 0.63}, "structure": {"cell": {"a": 13.632, "b": 4.094, "c": 9.367, "beta": 115.78}, "sites": [["Ba", "4i", 0.1771, 0, 0.6967], ["Ce", "2a", 0, 0, 0], ["Cu", "4i", 0.4479, 0, 0.7035], ["S", "2d", 0, 0.5, 0.5], ["S", "4i", 0.1437, 0, 0.3102], ["S", "4i", 0.3883, 0, 0.0672]], "relaxed_in": "r²SCAN", "starting_structure": "a guess, made by putting other elements into another crystal's structure, and relaxing or resizing it with learned potentials"}, "ground_state": {"method": "r²SCAN", "program": "dft", "energy_above_hull_meV_per_atom": 0, "magnetic_order": "none"}, "notes_on_the_results": {"notes": ["The remaining notes are on the crystal's structure and ground state.", "Its Ce comes out tetravalent, with no moment, which is doubtful in a compound without N, O, F or Cl: in our tests Ce was trivalent in all 30 such compounds that had a gap and a measured structure, though most of their formulas ask for that. So the real crystal, if it exists, may have moments on Ce, and then a narrower gap or none, whatever the method's usual error."]}, "run_times": {"this_property": ["r²SCAN relaxation in a fixed cell for the elastic constants, 8 runs (10 atoms, 14×14×14 k-mesh): from 7.2 min (6 steps) to 20 min (5 steps) on 16 vCPUs, summing to 1.9 h."]}}